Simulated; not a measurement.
{"material": "amorphous Ge₁₈Si₁₇Se₆₅", "family": "chalcogenide glasses", "design": {"Ge": 18, "As": 0, "Sb": 0, "Si": 17, "Ga": 0, "chalcogens": {"Se": 100}}, "nominal_atomic_percent": {"Ge": 18, "Si": 17, "Se": 65.0}, "method": "One small cell of this glass, which a learned potential quenched from the melt. r²SCAN-D3 in the DFT code relaxed the atoms without spin, in a cell whose volume the potential had set, and HSE06 was run on the result. A gap lies between a cell's highest filled and lowest empty levels at Γ. The gap without tail states leaves about four orbitals per hundred atoms out of each band. The formation energy is from the elements' crystals, with no correction. The quench is many orders of magnitude faster than any real melt's, and the glass has no hydrogen or pores, so a deposited film may be denser or lighter. This composition may crystallise or unmix when it is really melted. In tests r²SCAN-D3 lowered the potential's resting cells by 20 to 75 meV/atom, so the potential's structures are approximate.", "check_against_measurements": "None of these values has been checked against measurements.", "atoms_in_the_cell": {"Ge": 15, "Se": 52, "Si": 13}, "shows_crystalline_order": false, "formation_energy_ev_per_atom": -0.277, "r2scan_gap_ev": 1.004, "r2scan_gap_without_tail_states_ev": 1.739, "hse06_gap_ev": 1.424, "hse06_gap_without_tail_states_ev": 2.291, "relaxation": {"converged": true, "steps": 42, "energy_change_ev": -2.499, "largest_force_left_ev_per_angstrom": 0.032}, "structure_from_the_learned_potential": {"cubic_cell_side_angstrom": 13.739, "positions_angstrom": {"Ge": [[9.233, 8.498, 6.721], [5.603, 11.914, 2.625], [6.245, 9.734, 8.752], [6.779, 2.282, 7.947], [9.085, 8.622, 10.176], [11.981, 6.338, 11.651], [8.919, 0.232, 3.095], [6.563, 6.025, 1.526], [2.824, 0.241, 13.476], [2.321, 13.623, 2.146], [7.455, 11.946, 5.755], [1.089, 4.387, 0.136], [4.97, 13.062, 9.138], [10.949, 9.327, 12.888], [8.519, 4.95, 8.664]], "Se": [[1.094, 1.514, 6.283], [1.988, 8.743, 0.545], [2.831, 4.833, 5.558], [8.005, 4.362, 0.63], [13.027, 8.748, 11.63], [10.56, 7.575, 8.457], [3.026, 1.925, 3.161], [13.378, 3.63, 3.976], [7.254, 3.725, 4.281], [12.757, 6.044, 0.355], [7.917, 7.918, 2.085], [5.455, 4.998, 3.348], [2.638, 11.923, 12.299], [2.528, 5.358, 1.919], [4.607, 9.578, 7.041], [8.895, 3.766, 10.843], [6.115, 4.474, 8.322], [9.215, 2.66, 7.435], [6.062, 11.525, 0.322], [6.853, 7.679, 9.739], [2.15, 5.692, 12.097], [13.715, 4.882, 7.687], [1.925, 9.857, 9.743], [2.674, 13.598, 8.846], [8.325, 0.803, 13.132], [6.892, 10.482, 4.004], [9.14, 13.549, 5.426], [10.398, 5.513, 3.435], [9.795, 0.037, 9.988], [10.27, 2.141, 2.606], [12.008, 9.415, 1.27], [5.313, 12.889, 6.63], [3.317, 11.697, 3.177], [0.03, 13.709, 2.864], [8.344, 10.627, 7.669], [1.325, 8.193, 6.458], [3.271, 6.508, 8.882], [9.84, 12.092, 1.918], [13.272, 12.454, 10.149], [5.23, 7.051, 13.546], [12.285, 2.441, 9.929], [5.655, 11.229, 10.473], [6.341, 1.079, 9.924], [7.628, 7.008, 5.809], [11.889, 0.381, 13.178], [6.445, 0.551, 2.69], [9.703, 7.319, 12.376], [10.386, 8.946, 4.713], [4.927, 1.331, 13.109], [5.553, 1.479, 6.09], [9.74, 11.201, 12.091], [1.37, 1.474, 12.014]], "Si": [[0.847, 3.757, 5.916], [6.457, 0.014, 0.396], [9.008, 7.258, 3.982], [13.561, 8.194, 0.105], [10.024, 2.274, 9.583], [1.842, 6.102, 7.164], [2.998, 6.694, 0.192], [9.932, 12.963, 13.559], [2.803, 8.647, 8.167], [11.871, 0.385, 10.87], [8.88, 3.952, 2.692], [1.573, 13.285, 10.824], [0.91, 1.715, 4.009]]}}, "structure_relaxed_by_dft": {"cubic_cell_side_angstrom": 13.739, "positions_angstrom": {"Ge": [[9.238, 8.703, 6.786], [5.126, 11.561, 2.599], [6.041, 9.37, 8.628], [6.673, 1.887, 8.14], [9.051, 8.921, 10.303], [12.222, 6.426, 11.272], [8.806, 0.655, 3.102], [6.961, 5.822, 1.526], [2.79, 0.15, 13.572], [2.239, 13.574, 2.254], [7.077, 11.925, 5.603], [1.617, 4.216, 0.386], [4.325, 12.562, 8.81], [11.381, 9.423, 12.871], [8.215, 4.78, 8.839]], "Se": [[0.504, 1.793, 6.288], [2.663, 8.504, 13.239], [2.684, 4.921, 6.443], [8.658, 4.267, 0.912], [13.184, 8.901, 11.253], [10.712, 8.268, 8.531], [3.06, 1.721, 3.42], [0.169, 4.049, 3.68], [7.504, 4.0, 4.43], [13.298, 6.081, 13.602], [7.934, 7.866, 2.277], [5.612, 4.648, 3.086], [2.44, 11.916, 12.285], [2.901, 5.73, 1.908], [4.68, 8.755, 6.817], [8.524, 3.51, 11.061], [5.853, 4.039, 8.487], [9.059, 2.482, 7.667], [5.767, 11.204, 0.327], [7.001, 7.53, 9.712], [2.996, 4.799, 12.18], [13.048, 5.458, 7.145], [2.199, 11.332, 8.058], [2.953, 0.675, 9.453], [8.217, 0.462, 13.379], [6.5, 10.251, 4.031], [8.791, 13.434, 5.515], [10.749, 5.765, 3.742], [9.793, 13.621, 10.171], [10.705, 2.27, 3.459], [12.907, 9.551, 0.938], [4.847, 12.91, 6.245], [2.793, 11.383, 3.032], [13.688, 0.186, 2.812], [7.92, 10.684, 7.622], [1.273, 8.464, 5.89], [2.018, 7.515, 9.164], [10.104, 12.33, 2.366], [13.265, 12.67, 10.058], [5.886, 6.802, 13.375], [12.05, 2.531, 10.224], [5.111, 10.749, 10.276], [6.529, 13.697, 9.428], [7.908, 6.913, 6.02], [11.873, 0.336, 13.369], [5.87, 0.053, 2.741], [10.084, 7.446, 12.308], [10.292, 9.234, 4.75], [4.892, 1.142, 13.084], [5.338, 1.446, 6.191], [9.721, 11.052, 12.569], [1.218, 1.51, 12.364]], "Si": [[0.639, 4.043, 5.93], [6.245, 13.439, 0.488], [9.162, 7.327, 4.12], [0.421, 8.167, 13.293], [9.802, 2.154, 9.858], [1.308, 6.58, 7.194], [3.634, 6.379, 13.629], [10.026, 12.876, 0.228], [2.576, 9.167, 7.629], [11.817, 0.392, 11.06], [9.384, 4.037, 3.07], [1.483, 13.473, 10.922], [0.859, 1.899, 4.025]]}}, "run_times": ["a learned potential's quench at 0.5 K/ps in LAMMPS, 4 melts to a run, 4 runs (400 atoms): 5,835 to 7,990 s each on 4 vCPUs (AMD EPYC).", "a learned potential's quench of 6 small cells in LAMMPS (80 atoms): 318 s on 4 vCPUs (AMD EPYC).", "r²SCAN-D3 relaxation, 6 runs (78 to 82 atoms): 130 to 655 s each on 16 vCPUs (AMD EPYC, Intel Xeon).", "r²SCAN-D3 single point, 6 runs (78 to 82 atoms): 11 to 18 s each on 16 vCPUs (AMD EPYC, Intel Xeon).", "HSE06 single point, 6 runs (78 to 82 atoms): 26 to 86 s each on 16 vCPUs (AMD EPYC, Intel Xeon)."]}